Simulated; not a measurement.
{"material": "Pnma SrCaSi(001) on Pm-3m TlCl(110)", "family": "junctions of semiconductors and insulators", "design": {"substrate": "TlCl", "film": "SrCaSi", "fit": 1}, "method": "One abrupt interface between two stoichiometric slabs in vacuum, at 0 K, with the film strained to the substrate. Indices are on the axes of each space group's standard setting. Each crystal was relaxed beforehand in r²SCAN+rVV10 in VASP. The learned potential PET-MAD ranked its faces and endings, and with D3 chose the arrangement, and but for magnetic metals and some other magnets set the film's thinning and inner displacements and each slab's far face, which DFT holds as they are. r²SCAN+rVV10 in our DFT code (PAW, 480 eV, dipole correction) relaxed up to 6 Å on each side of the interface, and the same atoms of each slab alone, for up to three pairs of endings. The values are those of the pair with the highest work of separation less the cost of its two cuts, which is the potential's less what the bare slabs gain in DFT. Band edges are those of the unstrained bulk crystals in HSE06, plus any spin–orbit shift, lined up by the atoms' potentials in each slab's middle, and followed to the interface along any field there. The spin–orbit shifts of TlCl are HSE06's own, on that build. They're how far the whole zone's edges move, against the mean potential, when the coupling is turned on. The spin–orbit shifts of SrCaSi are from r²SCAN in VASP.", "check_against_measurements": {"summary": "The valence offsets were compared with published measurements on 103 pairs, whatever face was measured, and the conduction offsets on 40, many of them derived from measured gaps. They were 0.91 and 0.93 eV off (root mean square). Half of the valence offsets were within 0.38 eV, but 19 missed by over 1 eV, and the worst by 3.9 eV. Sorted afterwards, those with a face that is said to be made neutral by a partly filled plane, or with a warning of a field, did no better than predicting no change, and those with a gap of over 6 eV were about 1.2 eV off. The work and the dipole are unchecked. About a fifth of the library was added after this comparison: most of its magnets, ordered alloys and semimetals, every crystal of over 24 atoms, and those with Pr, Nd or a noble gas.", "properties": {"valence offset": {"bar": "missed, with a mean error in a change of 0.92 eV, against a bar of 0.35 and 1.76 for predicting no change", "least_change_taken_as_resolved": "0.95 eV"}, "conduction offset": {"bar": "missed, with a mean error in a change of 0.70 eV, against a bar of 0.35 and 1.42 for predicting no change", "least_change_taken_as_resolved": "0.95 eV"}}}, "warnings": ["Nothing tests how far the two crystals would react in time, or whether this interface could be grown. Other faces, endings or oxygen contents can give very different values."], "caution": "Some of these results are doubtful; see the notes after them.", "substrate": {"formula": "TlCl", "space_group": "Pm-3m", "lattice_lengths_A": [3.796, 3.796, 3.796], "face": "(110)", "cells_in_the_ending": 1, "outer_planes_before_relaxing": "TlCl, TlCl at 2.7 Å", "on_the_relaxed_bare_face": "each element's outermost atom lies at a depth of 0.0 Å for Tl and 0.0 Å for Cl", "hse06_gap_eV": 2.22, "r2scan_rvv10_gap_without_spin_orbit_coupling_eV": 2.37, "spin_orbit_coupling_included": true, "bare_ionisation_energy_eV": 6.03, "bare_electron_affinity_eV": 3.81}, "film": {"formula": "SrCaSi", "space_group": "Pnma", "lattice_lengths_A": [8.066, 4.911, 9.105], "face": "(001)", "cells_in_the_ending": 1, "outer_planes_before_relaxing": "Sr, CaSi at 0.8 Å, CaSi at 2.5 Å", "on_the_relaxed_bare_face": "each element's outermost atom lies at a depth of 0.0 Å for Sr, 0.8 Å for Ca and 0.8 Å for Si", "note": "The lattice lengths are the unstrained crystal's, and the bare levels the strained film's.", "hse06_gap_eV": 0.83, "r2scan_rvv10_gap_without_spin_orbit_coupling_eV": 0.67, "spin_orbit_coupling_included": true, "bare_ionisation_energy_eV": 2.82, "bare_electron_affinity_eV": 1.99}, "fit": "4 cells of SrCaSi(001) on 8 of TlCl(110), with [120] along [1-13], in 163.0 Å² and 232 atoms; the film is strained by +4.0% and −1.0% in the plane and −0.8% along its normal", "values": {"valence_offset_eV": 2.26, "conduction_offset_eV": 0.87, "work_of_separation_J_per_m2": 1.15, "shortest_distance_across_A": 2.67, "interface_dipole_eV": -0.95, "alignment": "a broken gap (type III), with the lower conduction edge in TlCl and the higher valence edge in SrCaSi"}, "standard_errors": {}, "definitions": {"valence_offset_eV": "The film's valence edge less the substrate's.", "conduction_offset_eV": "The film's conduction edge less the substrate's.", "work_of_separation_J_per_m2": "The energy to part the interface into two relaxed slabs, with the film still strained.", "shortest_distance_across_A": "The shortest distance between an atom of the substrate and one of the film.", "interface_dipole_eV": "How far joining raises the film's levels against the substrate's, from where a common vacuum level puts them."}, "search": ["the learned potential PET-MAD, with D3's dispersion, relaxed 32 placings, and has a work of separation of 1.21 J/m² for this one", "TlCl ends, before relaxing and in one cell of its face, in TlCl, TlCl at 2.7 Å", "SrCaSi ends, before relaxing and in one cell of its face, in Sr, CaSi at 0.8 Å, CaSi at 2.5 Å"], "other_endings": [], "bonding": "shortest distance across 2.67 Å (Si–Tl, the film's atom first); contacts within 1.17 times their covalent radii and 0.7 Å of both atoms' shortest: Si–Tl 3.1 per nm² at 2.67–2.99 Å, Ca–Cl 3.7 per nm² at 2.68–3.08 Å, Sr–Cl 6.1 per nm² at 2.83–3.09 Å, Sr–Tl 0.6 per nm² at 3.27 Å, Ca–Tl 0.6 per nm² at 3.55 Å", "structure": {"cell_A": [[-11.389, -5.369, 0.0], [7.592, -10.737, 0.0], [0.0, 0.0, 53.76]], "symbols": "Tl Cl Tl Cl Tl Cl Tl Cl Tl Cl Tl Cl Tl Cl Tl Cl Tl Cl Tl Cl Tl Cl Tl Cl Tl Cl Tl Cl Tl Cl Tl Cl Tl Cl Tl Cl Tl Cl Tl Cl Tl Cl Tl Cl Tl Cl Tl Cl Tl Cl Tl Cl Tl Cl Tl Cl Tl Cl Tl Cl Tl Cl Tl Cl Tl Cl Tl Cl Tl Cl Tl Cl Tl Cl Tl Cl Tl Cl Tl Cl Tl Cl Tl Cl Tl Cl Tl Cl Tl Cl Tl Cl Tl Cl Tl Cl Tl Cl Tl Cl Tl Cl Tl Cl Tl Cl Tl Cl Tl Cl Tl Cl Sr Si Ca Ca Si Sr Sr Si Ca Ca Si Sr Sr Si Ca Ca Si Sr Sr Si Ca Ca Si Sr Sr Si Ca Ca Si Sr Sr Si Ca Ca Si Sr Sr Si Ca Ca Si Sr Sr Si Ca Ca Si Sr Sr Si Ca Ca Si Sr Sr Si Ca Ca Si Sr Sr Si Ca Ca Si Sr Sr Si Ca Ca Si Sr Sr Si Ca Ca Si Sr Sr Si Ca Ca Si Sr Sr Si Ca Ca Si Sr Sr Si Ca Ca Si Sr Sr Si Ca Ca Si Sr Sr Si Ca Ca Si Sr Sr Si Ca Ca Si Sr Sr Si Ca Ca Si Sr", "substrate_atoms": 112, "positions_from_the_learned_potential_A": [[-7.6, -5.37, 6.6], [1.89, -13.42, 6.67], [0.0, -13.42, 9.29], [-5.7, -5.37, 9.23], [-7.59, -5.37, 12.04], [-5.69, -2.68, 12.04], [-0.0, -13.42, 14.72], [-5.69, -5.37, 14.72], [-7.59, -5.37, 17.41], [-5.69, -2.68, 17.41], [-0.03, -13.76, 20.11], [-5.72, -5.43, 20.09], [-7.96, -5.16, 23.92], [-5.75, -3.13, 22.97], [-3.81, -10.74, 6.6], [-1.91, -8.05, 6.67], [-3.79, -8.05, 9.29], [-1.9, -10.74, 9.23], [-3.8, -10.74, 12.04], [-1.9, -8.05, 12.04], [-3.8, -8.05, 14.72], [-1.9, -10.74, 14.72], [-3.8, -10.74, 17.41], [-1.9, -8.05, 17.41], [-3.73, -7.86, 19.99], [-1.88, -10.68, 20.12], [-4.02, -10.82, 22.4], [-1.7, -10.04, 24.88], [-3.81, -5.37, 6.6], [-1.91, -2.68, 6.67], [-3.79, -2.68, 9.29], [-1.9, -5.37, 9.23], [-3.8, -5.37, 12.04], [-1.9, -2.68, 12.04], [-3.8, -2.68, 14.72], [-1.9, -5.37, 14.72], [-3.8, -5.37, 17.41], [-1.9, -2.68, 17.41], [-3.89, -3.0, 20.0], [-1.93, -5.33, 20.24], [-4.17, -6.13, 23.91], [-2.25, -2.29, 24.74], [-0.01, -10.74, 6.6], [1.89, -8.05, 6.67], [0.0, -8.05, 9.29], [1.9, -10.74, 9.23], [-0.0, -10.74, 12.04], [1.9, -8.05, 12.04], [-0.0, -8.05, 14.72], [1.9, -10.74, 14.72], [-0.0, -10.74, 17.41], [1.9, -8.05, 17.41], [0.06, -7.82, 20.23], [1.99, -10.67, 20.13], [0.11, -11.19, 22.39], [2.24, -10.83, 24.8], [-0.01, -5.37, 6.6], [1.89, -2.68, 6.67], [0.0, -2.68, 9.29], [1.9, -5.37, 9.23], [-0.0, -5.37, 12.04], [1.9, -2.68, 12.04], [-0.0, -2.68, 14.72], [1.9, -5.37, 14.72], [-0.0, -5.37, 17.41], [1.9, -2.68, 17.41], [-0.03, -2.74, 20.08], [1.91, -5.35, 20.18], [-1.19, -6.96, 24.8], [2.21, -3.42, 24.63], [7.58, -10.74, 6.6], [-1.91, -13.42, 6.67], [-3.79, -13.42, 9.29], [-9.49, -5.37, 9.23], [0.0, 0.0, 12.04], [-1.9, -13.42, 12.04], [-3.8, -13.42, 14.72], [-9.49, -5.37, 14.72], [0.0, 0.0, 17.41], [-1.9, -13.42, 17.41], [-3.72, -13.6, 20.0], [-9.49, -5.36, 20.14], [5.91, -9.17, 24.17], [-2.33, -13.53, 23.05], [3.79, -10.74, 6.6], [5.68, -8.05, 6.67], [3.8, -8.05, 9.29], [5.69, -10.74, 9.23], [3.8, -10.74, 12.04], [5.69, -8.05, 12.04], [3.8, -8.05, 14.72], [5.69, -10.74, 14.72], [3.8, -10.74, 17.41], [5.69, -8.05, 17.41], [3.87, -7.84, 20.14], [5.8, -10.7, 20.0], [4.15, -11.32, 22.29], [4.57, -6.69, 23.15], [3.79, -5.37, 6.6], [-5.7, -8.05, 6.67], [-7.59, -8.05, 9.29], [-5.7, -10.74, 9.23], [3.8, -5.37, 12.04], [-5.69, -8.05, 12.04], [-7.59, -8.05, 14.72], [-5.69, -10.74, 14.72], [3.8, -5.37, 17.41], [-5.69, -8.05, 17.41], [-7.61, -8.07, 20.17], [-5.67, -10.63, 19.99], [1.69, -7.83, 23.79], [-5.35, -8.93, 24.49], [-4.6, -11.42, 47.16], [-6.55, -8.99, 46.37], [3.65, -8.77, 46.38], [-3.98, -8.83, 44.94], [-5.15, -13.87, 44.79], [-7.02, -10.95, 44.01], [3.43, -9.61, 42.72], [-4.2, -9.91, 42.07], [-4.95, -12.95, 41.78], [-6.74, -9.9, 40.44], [3.9, -7.57, 40.16], [-3.74, -7.9, 39.5], [-4.69, -11.93, 38.21], [-6.54, -8.92, 37.55], [3.7, -8.56, 37.27], [-4.0, -8.92, 35.92], [-5.15, -13.94, 35.64], [-7.0, -10.92, 34.98], [3.44, -9.57, 33.69], [-4.2, -9.91, 33.04], [-4.95, -12.95, 32.75], [-6.74, -9.9, 31.41], [3.9, -7.57, 31.12], [-3.75, -7.95, 30.42], [-4.71, -11.83, 29.16], [-6.53, -8.91, 28.51], [3.59, -8.55, 28.07], [-3.84, -8.91, 26.73], [-5.15, -13.76, 26.76], [-7.18, -10.87, 25.68], [2.04, -4.71, 47.16], [0.09, -2.28, 46.37], [-1.09, -7.43, 46.38], [-8.72, -7.49, 44.94], [1.49, -7.16, 44.79], [-0.37, -4.24, 44.01], [-1.31, -8.27, 42.72], [-8.95, -8.57, 42.07], [1.69, -6.23, 41.78], [-0.1, -3.19, 40.44], [-0.85, -6.23, 40.16], [-8.49, -6.56, 39.5], [1.95, -5.22, 38.21], [0.1, -2.2, 37.55], [-1.04, -7.22, 37.27], [-8.75, -7.57, 35.92], [1.49, -7.22, 35.64], [-0.36, -4.21, 34.98], [-1.31, -8.23, 33.69], [-8.95, -8.57, 33.04], [1.69, -6.23, 32.75], [-0.1, -3.19, 31.41], [-0.85, -6.23, 31.12], [-8.43, -6.55, 30.45], [1.99, -5.13, 29.15], [0.13, -2.15, 28.5], [-1.04, -7.2, 28.32], [-8.63, -7.36, 26.83], [1.34, -7.06, 26.56], [-0.3, -4.06, 25.96], [0.15, -12.77, 47.16], [-1.8, -10.34, 46.37], [-2.99, -15.48, 46.38], [0.77, -10.17, 44.94], [-8.0, -4.48, 44.79], [-2.27, -12.29, 44.01], [-10.8, -5.58, 42.72], [0.54, -11.25, 42.07], [-0.21, -14.29, 41.78], [-2.0, -11.25, 40.44], [-2.74, -14.28, 40.16], [1.0, -9.25, 39.5], [0.05, -13.28, 38.21], [-1.8, -10.26, 37.55], [-2.94, -15.27, 37.27], [0.74, -10.26, 35.92], [-8.0, -4.54, 35.64], [-2.25, -12.26, 34.98], [-10.8, -5.55, 33.69], [0.54, -11.25, 33.04], [-0.21, -14.29, 32.75], [-2.0, -11.25, 31.41], [-2.74, -14.28, 31.12], [1.03, -9.31, 30.44], [0.1, -13.18, 29.17], [-1.79, -10.23, 28.67], [-2.92, -15.27, 28.24], [0.52, -10.09, 26.74], [-7.9, -4.37, 26.71], [-2.31, -12.74, 25.75], [-2.7, -3.37, 47.16], [2.94, -11.68, 46.37], [-5.84, -6.09, 46.38], [5.51, -11.51, 44.94], [-3.25, -5.82, 44.79], [-5.12, -2.9, 44.01], [-6.06, -6.92, 42.72], [-2.3, -1.85, 42.07], [-3.05, -4.89, 41.78], [2.75, -12.59, 40.44], [-5.59, -4.89, 40.16], [5.75, -10.59, 39.5], [-2.79, -3.88, 38.21], [2.95, -11.6, 37.55], [-5.79, -5.88, 37.27], [5.49, -11.6, 35.92], [-3.25, -5.88, 35.64], [-5.1, -2.87, 34.98], [-6.05, -6.89, 33.69], [-2.3, -1.85, 33.04], [-3.05, -4.89, 32.75], [2.75, -12.59, 31.41], [-5.59, -4.89, 31.12], [5.71, -10.53, 30.45], [-2.79, -3.79, 29.17], [2.97, -11.58, 28.57], [-5.71, -5.9, 28.12], [5.48, -11.4, 26.89], [-3.11, -5.85, 26.68], [-5.08, -2.88, 25.75]], "relaxed_positions_A": [[-7.6, -5.37, 6.6], [1.89, -13.42, 6.67], [0.0, -13.42, 9.29], [-5.7, -5.37, 9.23], [-7.59, -5.37, 12.04], [-5.69, -2.68, 12.04], [0.0, -13.42, 14.72], [-5.69, -5.37, 14.72], [-7.59, -5.37, 17.41], [-5.69, -2.68, 17.41], [-0.06, -13.85, 20.24], [-5.72, -5.47, 20.0], [-7.91, -5.25, 23.85], [-5.69, -3.17, 22.88], [-3.81, -10.74, 6.6], [-1.91, -8.05, 6.67], [-3.79, -8.05, 9.29], [-1.9, -10.74, 9.23], [-3.8, -10.74, 12.04], [-1.9, -8.05, 12.04], [-3.8, -8.05, 14.72], [-1.9, -10.74, 14.72], [-3.8, -10.74, 17.41], [-1.9, -8.05, 17.41], [-3.7, -7.86, 20.06], [-1.91, -10.63, 20.08], [-4.04, -10.92, 22.42], [-1.69, -10.04, 24.78], [-3.81, -5.37, 6.6], [-1.91, -2.68, 6.67], [-3.79, -2.68, 9.29], [-1.9, -5.37, 9.23], [-3.8, -5.37, 12.04], [-1.9, -2.68, 12.04], [-3.8, -2.68, 14.72], [-1.9, -5.37, 14.72], [-3.8, -5.37, 17.41], [-1.9, -2.68, 17.41], [-3.95, -2.94, 20.08], [-1.91, -5.35, 20.13], [-4.13, -6.16, 23.78], [-2.25, -2.23, 24.63], [-0.01, -10.74, 6.6], [1.89, -8.05, 6.67], [0.0, -8.05, 9.29], [1.9, -10.74, 9.23], [0.0, -10.74, 12.04], [1.9, -8.05, 12.04], [0.0, -8.05, 14.72], [1.9, -10.74, 14.72], [0.0, -10.74, 17.41], [1.9, -8.05, 17.41], [0.09, -7.85, 20.23], [1.97, -10.65, 20.03], [0.13, -11.12, 22.36], [2.15, -10.93, 24.75], [-0.01, -5.37, 6.6], [1.89, -2.68, 6.67], [0.0, -2.68, 9.29], [1.9, -5.37, 9.23], [0.0, -5.37, 12.04], [1.9, -2.68, 12.04], [0.0, -2.68, 14.72], [1.9, -5.37, 14.72], [0.0, -5.37, 17.41], [1.9, -2.68, 17.41], [-0.03, -2.74, 20.02], [1.91, -5.37, 20.1], [-1.15, -6.96, 24.73], [2.22, -3.4, 24.58], [7.58, -10.74, 6.6], [-1.91, -13.42, 6.67], [-3.79, -13.42, 9.29], [-9.49, -5.37, 9.23], [0.0, 0.0, 12.04], [-1.9, -13.42, 12.04], [-3.8, -13.42, 14.72], [-9.49, -5.37, 14.72], [0.0, 0.0, 17.41], [-1.9, -13.42, 17.41], [-3.79, -13.66, 20.07], [-9.52, -5.41, 20.05], [5.85, -9.03, 24.1], [-2.16, -13.53, 22.96], [3.79, -10.74, 6.6], [5.68, -8.05, 6.67], [3.8, -8.05, 9.29], [5.69, -10.74, 9.23], [3.8, -10.74, 12.04], [5.69, -8.05, 12.04], [3.8, -8.05, 14.72], [5.69, -10.74, 14.72], [3.8, -10.74, 17.41], [5.69, -8.05, 17.41], [3.83, -7.78, 20.21], [5.81, -10.76, 19.93], [4.14, -11.11, 22.32], [4.42, -6.51, 23.02], [3.79, -5.37, 6.6], [-5.7, -8.05, 6.67], [-7.59, -8.05, 9.29], [-5.7, -10.74, 9.23], [3.8, -5.37, 12.04], [-5.69, -8.05, 12.04], [-7.59, -8.05, 14.72], [-5.69, -10.74, 14.72], [3.8, -5.37, 17.41], [-5.69, -8.05, 17.41], [-7.59, -8.06, 20.21], [-5.69, -10.6, 19.95], [1.73, -7.91, 23.75], [-5.31, -8.97, 24.41], [-4.61, -11.42, 47.1], [-6.56, -8.99, 46.32], [3.64, -8.77, 46.33], [-3.99, -8.83, 44.88], [-5.16, -13.87, 44.74], [-7.03, -10.95, 43.96], [3.42, -9.61, 42.67], [-4.21, -9.9, 42.02], [-4.96, -12.94, 41.73], [-6.75, -9.9, 40.39], [3.89, -7.57, 40.1], [-3.75, -7.9, 39.45], [-4.7, -11.93, 38.16], [-6.55, -8.91, 37.5], [3.69, -8.56, 37.21], [-4.01, -8.91, 35.87], [-5.16, -13.93, 35.59], [-7.01, -10.92, 34.93], [3.43, -9.57, 33.64], [-4.21, -9.9, 32.99], [-4.96, -12.94, 32.7], [-6.75, -9.9, 31.36], [3.89, -7.57, 31.07], [-3.76, -7.96, 30.41], [-4.71, -11.79, 29.12], [-6.53, -8.89, 28.44], [3.58, -8.54, 28.06], [-3.84, -8.9, 26.67], [-5.16, -13.7, 26.65], [-7.19, -10.85, 25.64], [2.03, -4.71, 47.1], [0.08, -2.28, 46.32], [-1.1, -7.43, 46.33], [-8.73, -7.48, 44.88], [1.48, -7.16, 44.74], [-0.38, -4.24, 43.96], [-1.32, -8.26, 42.67], [-8.96, -8.56, 42.02], [1.68, -6.23, 41.73], [-0.11, -3.19, 40.39], [-0.86, -6.23, 40.1], [-8.5, -6.56, 39.45], [1.94, -5.22, 38.16], [0.09, -2.2, 37.5], [-1.05, -7.22, 37.21], [-8.76, -7.57, 35.87], [1.48, -7.22, 35.59], [-0.37, -4.21, 34.93], [-1.32, -8.23, 33.64], [-8.96, -8.56, 32.99], [1.68, -6.23, 32.7], [-0.11, -3.19, 31.36], [-0.86, -6.23, 31.07], [-8.44, -6.56, 30.42], [1.96, -5.1, 29.11], [0.12, -2.13, 28.44], [-1.06, -7.21, 28.27], [-8.65, -7.33, 26.79], [1.32, -7.05, 26.47], [-0.31, -4.01, 25.87], [0.14, -12.76, 47.1], [-1.81, -10.33, 46.32], [-3.0, -15.48, 46.33], [0.76, -10.17, 44.88], [-8.01, -4.48, 44.74], [-2.28, -12.29, 43.96], [-10.81, -5.58, 42.67], [0.53, -11.25, 42.02], [-0.22, -14.28, 41.73], [-2.0, -11.24, 40.39], [-2.75, -14.28, 40.1], [0.99, -9.24, 39.45], [0.04, -13.27, 38.16], [-1.8, -10.25, 37.5], [-2.95, -15.27, 37.21], [0.73, -10.26, 35.87], [-8.01, -4.54, 35.59], [-2.26, -12.26, 34.93], [-10.81, -5.55, 33.64], [0.53, -11.25, 32.99], [-0.22, -14.28, 32.7], [-2.0, -11.24, 31.36], [-2.75, -14.28, 31.07], [1.01, -9.32, 30.44], [0.11, -13.18, 29.12], [-1.8, -10.21, 28.59], [-2.92, -15.27, 28.2], [0.53, -10.09, 26.72], [-7.89, -4.38, 26.65], [-2.26, -12.75, 25.69], [-2.71, -3.37, 47.1], [2.93, -11.68, 46.32], [-5.85, -6.08, 46.33], [5.5, -11.51, 44.88], [-3.26, -5.82, 44.74], [-5.13, -2.9, 43.96], [-6.07, -6.92, 42.67], [-2.31, -1.85, 42.02], [-3.06, -4.89, 41.73], [2.74, -12.59, 40.39], [-5.6, -4.88, 40.1], [5.74, -10.59, 39.45], [-2.8, -3.88, 38.16], [2.94, -11.6, 37.5], [-5.8, -5.87, 37.21], [5.48, -11.6, 35.87], [-3.26, -5.88, 35.59], [-5.11, -2.86, 34.93], [-6.06, -6.89, 33.64], [-2.31, -1.85, 32.99], [-3.06, -4.89, 32.7], [2.74, -12.59, 31.36], [-5.6, -4.88, 31.07], [5.71, -10.55, 30.44], [-2.79, -3.77, 29.12], [2.97, -11.54, 28.51], [-5.72, -5.92, 28.09], [5.48, -11.37, 26.82], [-3.11, -5.82, 26.57], [-5.07, -2.94, 25.68]], "largest_force_eV_per_A": 0.06}, "notes_on_the_results": {"warnings": ["The gap is broken only by edges that were corrected afterwards, with no charge allowed to follow.", "The joined cell has rearranged, moving an atom of Cl in TlCl by 3.5 Å, and another search could end elsewhere.", "The crystals have begun to react or mix, and the values include that. These atoms have lost at least half of their shortest bonds to their own crystal, and are bonded to the other: 3 Tl of TlCl (from Cl to Si) and 3 Cl of TlCl (from Tl to Ca).", "The comparison with measurements had no search of the whole zone, and took every spin–orbit shift from r²SCAN, so it doesn't test how the edges of TlCl are found here."]}, "run_times": ["structure search with the learned potential PET-MAD and D3 (232 atoms): 450 s on 16 vCPUs (AMD EPYC).", "r²SCAN+rVV10 potentials and edges of a bulk crystal in our DFT code, 2 runs (2 to 12 atoms): 4 to 6 s each on 16 vCPUs (AMD EPYC).", "HSE06 band edges of a bulk crystal in our DFT code, 2 runs (2 to 12 atoms): 4 to 9 s each on 16 vCPUs (AMD EPYC).", "r²SCAN+rVV10 relaxation of a slab in our DFT code, 3 runs (112 to 232 atoms): 132 to 1,588 s each on 16 vCPUs (Intel Xeon).", "r²SCAN+rVV10 single point of a slab in our DFT code, 3 runs (112 to 232 atoms): 77 to 371 s each on 16 vCPUs (Intel Xeon).", "HSE06 band edges of TlCl, at listed points and over the zone, in our DFT code (2 atoms): 6 s on 16 vCPUs (AMD EPYC).", "HSE06 band edges of TlCl over the zone, without and with spin–orbit coupling, each started from r²SCAN, in our DFT code (2 atoms): 19 s on 16 vCPUs (Intel Xeon).", "HSE06 band edges of SrCaSi, at listed points and over the zone, in our DFT code (12 atoms): 18 s on 16 vCPUs (AMD EPYC)."]}